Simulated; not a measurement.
{"formula": "RbGd(NH2)4", "space_group": "C2/c", "property": "lattice thermal conductivity", "of": {"temperature_K": 300}, "method": {"name": "harmonic phonons by finite displacements in r²SCAN", "program": "Our DFT code for the forces and phonopy 4.13 for the interpolation, with our own scripts for the force constants and sums", "known_error": "In our tests of r²SCAN, 11 of 136 crystals with a measured structure had an imaginary mode, and in 7 crystals whose lowest mode was at 20i to 73i cm⁻¹, VASP's lay within 9 cm⁻¹ of it."}, "notes": ["The remaining notes are on the crystal's structure and ground state.", "The gap in r²SCAN is typically 20 to 30% too narrow, by our tests.", "r²SCAN can choose the wrong magnetic order, or give one to a crystal that really has none."], "caution": "Some of these results are doubtful; see the notes after them.", "values": {"conductivity_W_per_m_K": null}, "structure": {"cell": {"a": 7.322, "b": 17.286, "c": 5.907, "beta": 116.94}, "sites": [["Rb", "4e", 0, 0.1925, 0.25], ["Gd", "4e", 0, 0.433, 0.25], ["N", "8f", 0.207, 0.4565, 0.6999], ["N", "8f", 0.2086, 0.3377, 0.1868], ["H", "8f", 0.1494, 0.0206, 0.2286], ["H", "8f", 0.1485, 0.1462, 0.7841], ["H", "8f", 0.1532, 0.3086, 0.0183], ["H", "8f", 0.2087, 0.4214, 0.8399]], "relaxed_in": "r²SCAN", "starting_structure": "a guess, made by putting other elements into another crystal's structure, and relaxing or resizing it with learned potentials"}, "ground_state": {"method": "r²SCAN", "program": "our DFT code", "energy_above_hull_meV_per_atom": 0, "magnetic_order": "antiferromagnetic"}, "notes_on_the_results": {"notes": ["No conductivity was calculated, since the Boltzmann equation needs every phonon to be real.", "There are imaginary modes at 6 of the 6 wavevectors that were calculated. The lowest calculated mode is 107i cm⁻¹ at Γ. It has 62% of its kinetic energy on H and 22% on N. H moves furthest. So the crystal would distort at 0 K, unless zero-point motion prevents it. Heat can make such a structure stable, which harmonic phonons can't show."]}, "run_times": {"this_property": ["Our DFT code, r²SCAN single point, 193 runs (spin-polarised): from 9 s (28 atoms, 48 k-points) to 81 s (56 atoms, 24 k-points) on 16 vCPUs, summing to 96 min.", "Our DFT code, PBEsol single point (28 atoms, 32 k-points, spin-polarised): 50 s on 4 vCPUs (Intel Xeon).", "Our DFT code, PBEsol single point (28 atoms, 135 k-points, spin-polarised): 14 s on 16 vCPUs (AMD EPYC).", "Our DFT code, PBEsol relaxation (28 atoms, 32 k-points, spin-polarised, 7 steps): 10 s on 16 vCPUs (AMD EPYC).", "Our DFT code, PBEsol single point with band energies, 2 runs (28 atoms, 135 k-points, spin-polarised): 20 s (bands at 30 k-points) and 23 s (bands at 83 k-points) on 16 vCPUs (AMD EPYC).", "Our DFT code, PBEsol DFPT permittivity and Born charges with their ground state (28 atoms, 48 k-points, further k-points of its own for the field's response, spin-polarised): 32 s on 16 vCPUs (AMD EPYC).", "phonopy, phonon spectrum and thermal properties from given force constants (28 atoms): 17 s on 4 vCPUs (AMD EPYC).", "phonopy, phonon density of states from given force constants (28 atoms): 8 s on 4 vCPUs (AMD EPYC).", "Together these used 26 vCPU-hours."]}}